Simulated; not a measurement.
{"series": "Wet etching by HO₂⁻, as an oxidant, with 2 further water molecules: Si–SiH₃, with OH or SiH₃ on the centre", "what_changes": "the number of SiH₃ groups on the centre", "about": "These values are gathered from the members' own records, and the series may have further members that aren't given here. A pair of members is compared in the methods that have both. The methods disagree on it if two put it in opposite orders, each by more than any stated margin, and it's otherwise too close to tell if one is within that margin. Signs are counted likewise. A percentage is null where the mean size is within the margin. Agreement between methods doesn't show that they're right.", "quantities": [{"quantity": "the free-energy barrier at 25 °C, in kJ/mol, as the largest rise from the separate reactants, their complex or an intermediate", "methods_and_checks": ["Each cluster is a free molecule, whose name gives the bond that breaks after a dash, or as atoms 1 and 2 of its SMILES, and one step's rate isn't a film's etch rate. The functionals' values are def2-TZVPD single points by PySCF 2.15.1, in SMD water unless another continuum is named, on B3LYP-D4's structures, which a learned potential proposed, and with B3LYP-D4's vibrations. Any CCSD(T) is Psi4 1.11's DLPNO, with MP2's correction to the basis limit and ωB97M-V's solvation. The separate reactants are the cluster alone, and the etchant with its waters, each at 1 mol/L but for water, which is pure. Every method's barrier is along the path whose top is the lowest found by ωB97M-V, though it may start from a minimum beside that path, and every method's highest free energy is on that same path, which needn't be the lowest by the other methods. These calculations missed their check against measurements. ωB97M-V's barriers are 13 kJ/mol (17%) off on average for molecules in water, and order 49 of 53 clearly different pairs rightly, but its differences are about as far off as the measured ones are large. Against films' etch rates it's 27 kJ/mol (30%) off for Si, Ge and their compounds, and 44 (54%) too low for metals' oxides. It orders only 24 of 35 clear pairs of films rightly, and wrongly makes nitride faster than silica in dilute HF, and Ge slower than Si in H₂O₂.", "In our oxidations by peroxides, ωB97M-V is on average 14 kJ/mol (about 12% of the barrier) above CCSD(T) at 100 highest saddles whose O–O is over 1.7 Å, by up to 49, but on average level with it at 292 shorter ones. So a barrier with a long O–O is probably too high, and its choice between two mechanisms with unlike O–O lengths is unreliable.", "The products' complex is the lowest oxidised form that was found, which may lie further steps beyond the last saddle."], "members": [{"member": "Si(OH)₃–SiH₃", "note": "Oxidation in several steps.", "ωB97M-V": 29.9, "PBE0-D3(BJ)": 31.1, "r²SCAN-D4": 28.1, "LC-ωPBE-D3(BJ)": 52.3, "CCSD(T)": 23.3, "ωB97M-V in C-PCM": 28.4}, {"member": "Si(SiH₃)(OH)₂–SiH₃", "note": "Oxidation in several steps.", "ωB97M-V": 17.9, "PBE0-D3(BJ)": 29.2, "r²SCAN-D4": 26.5, "LC-ωPBE-D3(BJ)": 36.7, "CCSD(T)": 21.8, "ωB97M-V in C-PCM": 22.9}, {"member": "Si(SiH₃)₂(OH)–SiH₃", "note": "Oxidation in several steps.", "ωB97M-V": 21.9, "PBE0-D3(BJ)": 33.4, "r²SCAN-D4": 29.9, "LC-ωPBE-D3(BJ)": 43.3, "CCSD(T)": 27.9, "ωB97M-V in C-PCM": 22.1}], "agreement": {"margin": 4.0, "all methods": {"on_each_member's_sign": {"agree": 3, "disagree": 0}, "on_each_pair's_order": {"agree": 0, "disagree": 1, "too_close_to_tell": 2}}, "PBE0-D3(BJ) against ωB97M-V": {"on_each_member's_sign": {"agree": 3, "disagree": 0}, "on_each_pair's_order": {"agree": 0, "disagree": 0, "too_close_to_tell": 3}, "mean_difference": 8.0, "mean_absolute_difference_as_percent_of_the_mean_size": 34.4, "mean_absolute_difference_in_changes_between_members_as_percent_of_their_mean_size": 85.8}, "r²SCAN-D4 against ωB97M-V": {"on_each_member's_sign": {"agree": 3, "disagree": 0}, "on_each_pair's_order": {"agree": 0, "disagree": 0, "too_close_to_tell": 3}, "mean_difference": 4.93, "mean_absolute_difference_as_percent_of_the_mean_size": 26.4, "mean_absolute_difference_in_changes_between_members_as_percent_of_their_mean_size": 86.7}, "LC-ωPBE-D3(BJ) against ωB97M-V": {"on_each_member's_sign": {"agree": 3, "disagree": 0}, "on_each_pair's_order": {"agree": 2, "disagree": 0, "too_close_to_tell": 1}, "mean_difference": 20.9, "mean_absolute_difference_as_percent_of_the_mean_size": 89.8, "mean_absolute_difference_in_changes_between_members_as_percent_of_their_mean_size": 30.0}, "CCSD(T) against ωB97M-V": {"on_each_member's_sign": {"agree": 3, "disagree": 0}, "on_each_pair's_order": {"agree": 0, "disagree": 1, "too_close_to_tell": 2}, "mean_difference": 1.1, "mean_absolute_difference_as_percent_of_the_mean_size": 23.7, "mean_absolute_difference_in_changes_between_members_as_percent_of_their_mean_size": 105.0}, "ωB97M-V in C-PCM against ωB97M-V": {"on_each_member's_sign": {"agree": 3, "disagree": 0}, "on_each_pair's_order": {"agree": 2, "disagree": 0, "too_close_to_tell": 1}, "mean_difference": 1.23, "mean_absolute_difference_as_percent_of_the_mean_size": 9.6, "mean_absolute_difference_in_changes_between_members_as_percent_of_their_mean_size": 54.2}}}, {"quantity": "the path's highest free energy above the separate reactants at 25 °C, in kJ/mol", "methods_and_checks": ["Each cluster is a free molecule, whose name gives the bond that breaks after a dash, or as atoms 1 and 2 of its SMILES, and one step's rate isn't a film's etch rate. The functionals' values are def2-TZVPD single points by PySCF 2.15.1, in SMD water unless another continuum is named, on B3LYP-D4's structures, which a learned potential proposed, and with B3LYP-D4's vibrations. Any CCSD(T) is Psi4 1.11's DLPNO, with MP2's correction to the basis limit and ωB97M-V's solvation. The separate reactants are the cluster alone, and the etchant with its waters, each at 1 mol/L but for water, which is pure. Every method's barrier is along the path whose top is the lowest found by ωB97M-V, though it may start from a minimum beside that path, and every method's highest free energy is on that same path, which needn't be the lowest by the other methods. These calculations missed their check against measurements. ωB97M-V's barriers are 13 kJ/mol (17%) off on average for molecules in water, and order 49 of 53 clearly different pairs rightly, but its differences are about as far off as the measured ones are large. Against films' etch rates it's 27 kJ/mol (30%) off for Si, Ge and their compounds, and 44 (54%) too low for metals' oxides. It orders only 24 of 35 clear pairs of films rightly, and wrongly makes nitride faster than silica in dilute HF, and Ge slower than Si in H₂O₂.", "In our oxidations by peroxides, ωB97M-V is on average 14 kJ/mol (about 12% of the barrier) above CCSD(T) at 100 highest saddles whose O–O is over 1.7 Å, by up to 49, but on average level with it at 292 shorter ones. So a barrier with a long O–O is probably too high, and its choice between two mechanisms with unlike O–O lengths is unreliable.", "The products' complex is the lowest oxidised form that was found, which may lie further steps beyond the last saddle."], "members": [{"member": "Si(OH)₃–SiH₃", "ωB97M-V": 22.4, "PBE0-D3(BJ)": 18.6, "r²SCAN-D4": 11.5, "LC-ωPBE-D3(BJ)": 48.9, "CCSD(T)": 16.0, "ωB97M-V in C-PCM": 11.3}, {"member": "Si(SiH₃)(OH)₂–SiH₃", "ωB97M-V": 14.4, "PBE0-D3(BJ)": 20.6, "r²SCAN-D4": 12.3, "LC-ωPBE-D3(BJ)": 36.7, "CCSD(T)": 18.1, "ωB97M-V in C-PCM": 8.7}, {"member": "Si(SiH₃)₂(OH)–SiH₃", "ωB97M-V": 17.9, "PBE0-D3(BJ)": 24.1, "r²SCAN-D4": 16.7, "LC-ωPBE-D3(BJ)": 42.4, "CCSD(T)": 22.7, "ωB97M-V in C-PCM": 9.8}], "agreement": {"margin": 4.0, "all methods": {"on_each_member's_sign": {"agree": 3, "disagree": 0}, "on_each_pair's_order": {"agree": 0, "disagree": 1, "too_close_to_tell": 2}}, "PBE0-D3(BJ) against ωB97M-V": {"on_each_member's_sign": {"agree": 3, "disagree": 0}, "on_each_pair's_order": {"agree": 0, "disagree": 1, "too_close_to_tell": 2}, "mean_difference": 2.87, "mean_absolute_difference_as_percent_of_the_mean_size": 29.6, "mean_absolute_difference_in_changes_between_members_as_percent_of_their_mean_size": 125.0}, "r²SCAN-D4 against ωB97M-V": {"on_each_member's_sign": {"agree": 3, "disagree": 0}, "on_each_pair's_order": {"agree": 0, "disagree": 1, "too_close_to_tell": 2}, "mean_difference": -4.73, "mean_absolute_difference_as_percent_of_the_mean_size": 26.0, "mean_absolute_difference_in_changes_between_members_as_percent_of_their_mean_size": 121.3}, "LC-ωPBE-D3(BJ) against ωB97M-V": {"on_each_member's_sign": {"agree": 3, "disagree": 0}, "on_each_pair's_order": {"agree": 2, "disagree": 0, "too_close_to_tell": 1}, "mean_difference": 24.4, "mean_absolute_difference_as_percent_of_the_mean_size": 134.0, "mean_absolute_difference_in_changes_between_members_as_percent_of_their_mean_size": 52.5}, "CCSD(T) against ωB97M-V": {"on_each_member's_sign": {"agree": 3, "disagree": 0}, "on_each_pair's_order": {"agree": 0, "disagree": 1, "too_close_to_tell": 2}, "mean_difference": 0.7, "mean_absolute_difference_as_percent_of_the_mean_size": 27.2, "mean_absolute_difference_in_changes_between_members_as_percent_of_their_mean_size": 140.0}, "ωB97M-V in C-PCM against ωB97M-V": {"on_each_member's_sign": {"agree": 3, "disagree": 0}, "on_each_pair's_order": {"agree": 0, "disagree": 0, "too_close_to_tell": 3}, "mean_difference": -8.3, "mean_absolute_difference_as_percent_of_the_mean_size": 45.5, "mean_absolute_difference_in_changes_between_members_as_percent_of_their_mean_size": 67.5}}}]}